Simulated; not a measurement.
{"material": "Fm-3m PbS(100) on P4₂/mnm MgTa₂O₆(100)", "family": "junctions of semiconductors and insulators", "design": {"substrate": "MgTa2O6", "film": "PbS", "fit": 1}, "method": "One abrupt interface between two stoichiometric slabs in vacuum, at 0 K, with the film strained to the substrate. Indices are on the axes of each space group's standard setting. Each crystal was relaxed beforehand in r²SCAN+rVV10 in VASP. The learned potential PET-MAD ranked its faces and endings, and with D3 chose the arrangement, and but for magnetic metals and some other magnets set the film's thinning and inner displacements and each slab's far face, which DFT holds as they are. r²SCAN+rVV10 in our DFT code (PAW, 480 eV, dipole correction) relaxed up to 6 Å on each side of the interface, and the same atoms of each slab alone, for up to three pairs of endings. The values are those of the pair with the highest work of separation less the cost of its two cuts, which is the potential's less what the bare slabs gain in DFT. Band edges are those of the unstrained bulk crystals in HSE06, plus any spin–orbit shift, lined up by the atoms' potentials in each slab's middle, and followed to the interface along any field there. The spin–orbit shifts of PbS are HSE06's own, on that build. They're how far the whole zone's edges move, against the mean potential, when the coupling is turned on. The spin–orbit shifts of MgTa₂O₆ are from r²SCAN in VASP.", "check_against_measurements": {"summary": "The valence offsets were compared with published measurements on 103 pairs, whatever face was measured, and the conduction offsets on 40, many of them derived from measured gaps. They were 0.91 and 0.93 eV off (root mean square). Half of the valence offsets were within 0.38 eV, but 19 missed by over 1 eV, and the worst by 3.9 eV. Sorted afterwards, those with a face that is said to be made neutral by a partly filled plane, or with a warning of a field, did no better than predicting no change, and those with a gap of over 6 eV were about 1.2 eV off. The work and the dipole are unchecked. About a fifth of the library was added after this comparison: most of its magnets, ordered alloys and semimetals, every crystal of over 24 atoms, and those with Pr, Nd or a noble gas.", "properties": {"valence offset": {"bar": "missed, with a mean error in a change of 0.92 eV, against a bar of 0.35 and 1.76 for predicting no change", "least_change_taken_as_resolved": "0.95 eV"}, "conduction offset": {"bar": "missed, with a mean error in a change of 0.70 eV, against a bar of 0.35 and 1.42 for predicting no change", "least_change_taken_as_resolved": "0.95 eV"}}}, "known_limit": "Our DFT code often warns that a k-mesh, which is shifted off Γ, lacks the crystal's symmetry. For 107 bulk crystals with that warning, the HSE06 gaps were within 0.1 eV of VASP's. Its effect on the slabs is untested.", "warnings": ["Nothing tests how far the two crystals would react in time, or whether this interface could be grown. Other faces, endings or oxygen contents can give very different values."], "caution": "Some of these results are doubtful; see the notes after them.", "substrate": {"formula": "MgTa2O6", "space_group": "P4_2/mnm", "lattice_lengths_A": [4.706, 4.706, 9.176], "face": "(100)", "cells_in_the_ending": 1, "outer_planes_before_relaxing": "O₃, MgTa₂ at 1.0 Å, O₃ at 1.9 Å, O₃ at 2.4 Å", "on_the_relaxed_bare_face": "each element's outermost atom lies at a depth of 0.0 Å for O, 1.0 Å for Mg and 1.1 Å for Ta", "hse06_gap_eV": 4.44, "r2scan_rvv10_gap_without_spin_orbit_coupling_eV": 3.41, "spin_orbit_coupling_included": true, "bare_ionisation_energy_eV": 9.03, "bare_electron_affinity_eV": 4.59}, "film": {"formula": "PbS", "space_group": "Fm-3m", "lattice_lengths_A": [5.944, 5.944, 5.944], "face": "(100)", "cells_in_the_ending": 1, "outer_planes_before_relaxing": "PbS, PbS at 3.0 Å", "on_the_relaxed_bare_face": "each element's outermost atom lies at a depth of 0.0 Å for Pb and 0.1 Å for S", "note": "The lattice lengths are the unstrained crystal's, and the bare levels the strained film's.", "hse06_gap_eV": 0.3, "r2scan_rvv10_gap_without_spin_orbit_coupling_eV": 0.59, "spin_orbit_coupling_included": true, "bare_ionisation_energy_eV": 4.34, "bare_electron_affinity_eV": 4.03}, "fit": "5 cells of PbS(100) on 2 of MgTa₂O₆(100), with [031] along [001], in 86.4 Å² and 224 atoms; the film is strained by +0.1% and −2.4% in the plane and +0.5% along its normal", "values": {"valence_offset_eV": 3.3, "conduction_offset_eV": -0.84, "work_of_separation_J_per_m2": 0.44, "shortest_distance_across_A": 2.38, "interface_dipole_eV": -1.4, "alignment": "straddling (type I), with the lower conduction edge in PbS and the higher valence edge in PbS"}, "standard_errors": {}, "definitions": {"valence_offset_eV": "The film's valence edge less the substrate's.", "conduction_offset_eV": "The film's conduction edge less the substrate's.", "work_of_separation_J_per_m2": "The energy to part the interface into two relaxed slabs, with the film still strained.", "shortest_distance_across_A": "The shortest distance between an atom of the substrate and one of the film.", "interface_dipole_eV": "How far joining raises the film's levels against the substrate's, from where a common vacuum level puts them."}, "search": ["the learned potential PET-MAD, with D3's dispersion, relaxed 32 placings, and has a work of separation of 0.51 J/m² for this one", "MgTa₂O₆ ends, before relaxing and in one cell of its face, in O₃, MgTa₂ at 1.0 Å, O₃ at 1.9 Å, O₃ at 2.4 Å", "PbS ends, before relaxing and in one cell of its face, in PbS, PbS at 3.0 Å"], "other_endings": [], "bonding": "shortest distance across 2.38 Å (S–Ta, the film's atom first); contacts within 1.17 times their covalent radii and 0.7 Å of both atoms' shortest: S–Ta 1.2 per nm² at 2.38 Å, Pb–O 1.2 per nm² at 2.43 Å", "structure": {"cell_A": [[0.0, 9.176, 0.0], [-9.411, 0.0, 0.0], [0.0, 0.0, 56.0]], "symbols": "O O O Mg Ta Ta O O O O O O Mg Ta Ta O O O O O O Mg Ta Ta O O O O O O Mg Ta Ta O O O O O O Mg Ta Ta O O O O O O Mg Ta Ta O O O O O O Mg Ta Ta O O O O O O Mg Ta Ta O O O O O O Mg Ta Ta O O O O O O Mg Ta Ta O O O O O O Mg Ta Ta O O O O O O Mg Ta Ta O O O O O O Mg Ta Ta O O O O O O Mg Ta Ta O O O O O O Mg Ta Ta O O O O O O Mg Ta Ta O O O Pb S Pb S Pb S Pb S Pb S Pb S Pb S Pb S Pb S Pb S Pb S Pb S Pb S Pb S Pb S Pb S Pb S Pb S Pb S Pb S Pb S Pb S Pb S Pb S Pb S Pb S Pb S Pb S Pb S Pb S Pb S Pb S Pb S Pb S Pb S Pb S Pb S Pb S Pb S Pb S", "substrate_atoms": 144, "positions_from_the_learned_potential_A": [[-1.88, 6.27, 6.96], [-1.88, 2.91, 6.96], [-1.57, 9.18, 7.1], [-2.35, 4.59, 7.94], [-2.25, 1.53, 8.07], [-2.25, 7.65, 8.06], [-3.5, 9.17, 8.68], [-3.47, 2.95, 8.92], [-3.47, 6.23, 8.93], [-1.01, 7.59, 9.47], [-1.01, 1.59, 9.48], [-0.96, 4.59, 9.51], [-4.67, 9.17, 10.35], [-4.69, 6.11, 10.39], [-4.69, 3.07, 10.38], [-3.81, 4.59, 11.27], [-3.76, 1.61, 11.32], [-3.77, 7.57, 11.32], [-1.42, 6.2, 11.79], [-1.42, 2.98, 11.79], [-1.46, 0.0, 11.84], [-2.35, 4.59, 12.74], [-2.35, 1.54, 12.74], [-2.35, 7.64, 12.74], [-3.25, 0.0, 13.63], [-3.3, 2.98, 13.69], [-3.3, 6.19, 13.69], [-0.95, 7.57, 14.14], [-0.95, 1.6, 14.14], [-0.9, 4.59, 14.19], [-4.71, 0.0, 15.09], [-4.71, 6.13, 15.09], [-4.71, 3.05, 15.09], [-3.81, 4.59, 15.99], [-3.76, 1.6, 16.04], [-3.76, 7.57, 16.04], [-1.4, 6.19, 16.49], [-1.4, 2.98, 16.49], [-1.46, 0.0, 16.55], [-2.35, 4.59, 17.44], [-2.35, 1.54, 17.44], [-2.35, 7.64, 17.44], [-3.25, 0.0, 18.34], [-3.3, 2.98, 18.39], [-3.3, 6.19, 18.39], [-0.95, 7.57, 18.85], [-0.95, 1.6, 18.85], [-0.9, 4.59, 18.9], [-4.71, 0.0, 19.8], [-4.71, 6.13, 19.8], [-4.71, 3.05, 19.8], [-3.84, 4.58, 20.71], [-3.78, 1.6, 20.74], [-3.78, 7.58, 20.73], [-1.43, 6.18, 21.24], [-1.42, 3.01, 21.2], [-1.43, 9.12, 21.24], [-2.39, 4.57, 22.16], [-2.28, 1.43, 22.0], [-2.48, 7.51, 22.23], [-3.29, 0.01, 22.96], [-3.31, 2.96, 23.06], [-3.45, 6.17, 23.12], [-1.08, 7.53, 23.63], [-1.07, 1.62, 23.53], [-1.14, 4.59, 23.79], [-4.69, 0.05, 24.35], [-4.72, 6.24, 24.85], [-4.54, 3.12, 24.42], [-3.76, 4.59, 25.42], [-4.31, 1.64, 25.59], [-3.78, 7.7, 25.38], [-6.59, 6.27, 6.96], [-6.58, 2.91, 6.96], [-6.28, 9.18, 7.1], [-7.06, 4.59, 7.94], [-6.95, 1.53, 8.07], [-6.95, 7.65, 8.06], [-8.21, 9.17, 8.68], [-8.17, 2.95, 8.92], [-8.17, 6.23, 8.93], [-5.72, 7.59, 9.47], [-5.72, 1.59, 9.48], [-5.67, 4.59, 9.51], [-9.37, 9.17, 10.35], [-9.4, 6.11, 10.39], [-9.4, 3.07, 10.38], [-8.51, 4.59, 11.27], [-8.47, 1.61, 11.32], [-8.47, 7.57, 11.32], [-6.13, 6.2, 11.79], [-6.13, 2.98, 11.79], [-6.17, 0.0, 11.84], [-7.06, 4.59, 12.74], [-7.06, 1.54, 12.74], [-7.06, 7.64, 12.74], [-7.96, 0.0, 13.63], [-8.01, 2.98, 13.69], [-8.01, 6.19, 13.69], [-5.66, 7.57, 14.14], [-5.66, 1.6, 14.14], [-5.6, 4.59, 14.19], [0.0, 0.0, 15.09], [0.0, 6.13, 15.09], [0.0, 3.05, 15.09], [-8.51, 4.59, 15.99], [-8.46, 1.6, 16.04], [-8.46, 7.57, 16.04], [-6.11, 6.19, 16.49], [-6.11, 2.98, 16.49], [-6.16, 0.0, 16.55], [-7.06, 4.59, 17.44], [-7.06, 1.54, 17.44], [-7.06, 7.64, 17.44], [-7.96, 0.0, 18.34], [-8.01, 2.98, 18.39], [-8.01, 6.19, 18.39], [-5.66, 7.57, 18.85], [-5.66, 1.6, 18.85], [-5.6, 4.59, 18.9], [0.0, 0.0, 19.8], [0.0, 6.13, 19.8], [0.0, 3.05, 19.8], [-8.52, 4.59, 20.72], [-8.49, 1.61, 20.78], [-8.45, 7.54, 20.8], [-6.09, 6.19, 21.27], [-6.13, 2.98, 21.22], [-6.14, 9.15, 21.29], [-6.97, 4.57, 22.19], [-7.03, 1.51, 22.14], [-7.02, 7.64, 22.17], [-7.99, 0.0, 23.09], [-8.04, 2.98, 23.11], [-8.04, 6.14, 23.11], [-5.82, 7.54, 23.72], [-5.75, 1.66, 23.55], [-5.77, 4.52, 23.87], [-0.1, 0.0, 24.51], [-9.33, 6.12, 24.42], [-9.39, 3.06, 24.38], [-8.67, 4.57, 25.39], [-9.21, 1.74, 25.67], [-8.96, 7.5, 25.62], [-7.47, 1.13, 49.04], [-0.87, 2.06, 48.98], [-0.87, 2.06, 46.2], [-7.46, 1.14, 46.25], [-7.47, 1.14, 43.09], [-0.88, 2.06, 43.09], [-0.88, 2.06, 40.1], [-7.47, 1.14, 40.1], [-7.47, 1.14, 37.11], [-0.88, 2.06, 37.11], [-0.88, 2.06, 34.12], [-7.47, 1.14, 34.12], [-7.43, 1.1, 31.04], [-0.86, 2.05, 31.11], [-0.64, 1.97, 28.08], [-7.38, 1.07, 28.27], [-3.7, 2.97, 49.04], [-6.52, 3.89, 48.98], [-6.52, 3.89, 46.2], [-3.69, 2.97, 46.25], [-3.7, 2.98, 43.09], [-6.53, 3.89, 43.09], [-6.53, 3.89, 40.1], [-3.7, 2.98, 40.1], [-3.7, 2.98, 37.11], [-6.53, 3.89, 37.11], [-6.53, 3.89, 34.12], [-3.7, 2.98, 34.12], [-3.68, 2.93, 31.09], [-6.54, 3.94, 31.05], [-6.51, 3.8, 28.2], [-3.78, 2.97, 28.36], [-5.58, 6.64, 49.04], [-8.4, 7.56, 48.98], [-8.4, 7.56, 46.2], [-5.58, 6.64, 46.25], [-5.58, 6.65, 43.09], [-8.41, 7.56, 43.09], [-8.41, 7.56, 40.1], [-5.58, 6.65, 40.1], [-5.58, 6.65, 37.11], [-8.41, 7.56, 37.11], [-8.41, 7.56, 34.12], [-5.58, 6.65, 34.12], [-5.61, 6.7, 31.25], [-8.37, 7.56, 31.19], [-8.41, 7.48, 27.95], [-5.92, 6.33, 26.93], [-1.82, 8.48, 49.04], [-4.64, 0.22, 48.98], [-4.64, 0.22, 46.2], [-1.81, 8.48, 46.25], [-1.82, 8.48, 43.09], [-4.64, 0.22, 43.09], [-4.64, 0.22, 40.1], [-1.82, 8.48, 40.1], [-1.82, 8.48, 37.11], [-4.64, 0.22, 37.11], [-4.64, 0.22, 34.12], [-1.82, 8.48, 34.12], [-1.81, 8.51, 31.0], [-4.62, 0.19, 31.12], [-4.42, 0.4, 27.71], [-1.76, 8.49, 28.19], [-9.35, 4.81, 49.04], [-2.76, 5.73, 48.98], [-2.76, 5.73, 46.2], [-9.34, 4.81, 46.25], [-9.35, 4.81, 43.09], [-2.76, 5.73, 43.09], [-2.76, 5.73, 40.1], [-9.35, 4.81, 40.1], [-9.35, 4.81, 37.11], [-2.76, 5.73, 37.11], [-2.76, 5.73, 34.12], [-9.35, 4.81, 34.12], [-9.39, 4.82, 31.05], [-2.81, 5.74, 31.03], [-2.76, 5.71, 28.15], [-0.15, 4.86, 28.29]], "relaxed_positions_A": [[-1.88, 6.27, 6.96], [-1.88, 2.91, 6.96], [-1.57, 9.18, 7.1], [-2.35, 4.59, 7.94], [-2.25, 1.53, 8.07], [-2.25, 7.65, 8.06], [-3.5, 9.17, 8.68], [-3.47, 2.95, 8.92], [-3.47, 6.23, 8.93], [-1.01, 7.59, 9.47], [-1.01, 1.59, 9.48], [-0.96, 4.59, 9.51], [-4.67, 9.17, 10.35], [-4.69, 6.11, 10.39], [-4.69, 3.07, 10.38], [-3.81, 4.59, 11.27], [-3.76, 1.61, 11.32], [-3.77, 7.57, 11.32], [-1.42, 6.2, 11.79], [-1.42, 2.98, 11.79], [-1.46, 0.0, 11.84], [-2.35, 4.59, 12.74], [-2.35, 1.54, 12.74], [-2.35, 7.64, 12.74], [-3.25, 0.0, 13.63], [-3.3, 2.98, 13.69], [-3.3, 6.19, 13.69], [-0.95, 7.57, 14.14], [-0.95, 1.6, 14.14], [-0.9, 4.59, 14.19], [-4.71, 0.0, 15.09], [-4.71, 6.13, 15.09], [-4.71, 3.05, 15.09], [-3.81, 4.59, 15.99], [-3.76, 1.6, 16.04], [-3.76, 7.57, 16.04], [-1.4, 6.19, 16.49], [-1.4, 2.98, 16.49], [-1.46, 0.0, 16.55], [-2.35, 4.59, 17.44], [-2.35, 1.54, 17.44], [-2.35, 7.64, 17.44], [-3.25, 0.0, 18.34], [-3.3, 2.98, 18.39], [-3.3, 6.19, 18.39], [-0.95, 7.57, 18.85], [-0.95, 1.6, 18.85], [-0.9, 4.59, 18.9], [-4.71, 0.0, 19.8], [-4.71, 6.13, 19.8], [-4.71, 3.05, 19.8], [-3.82, 4.58, 20.69], [-3.77, 1.6, 20.72], [-3.77, 7.57, 20.71], [-1.42, 6.18, 21.22], [-1.41, 3.0, 21.19], [-1.44, 9.13, 21.24], [-2.38, 4.56, 22.18], [-2.28, 1.43, 22.03], [-2.47, 7.51, 22.24], [-3.31, 0.0, 22.95], [-3.32, 2.95, 23.06], [-3.44, 6.16, 23.08], [-1.07, 7.53, 23.61], [-1.07, 1.61, 23.53], [-1.13, 4.59, 23.82], [-4.68, 0.05, 24.38], [-4.73, 6.23, 24.88], [-4.53, 3.13, 24.44], [-3.74, 4.61, 25.4], [-4.33, 1.65, 25.59], [-3.75, 7.7, 25.33], [-6.59, 6.27, 6.96], [-6.58, 2.91, 6.96], [-6.28, 9.18, 7.1], [-7.06, 4.59, 7.94], [-6.95, 1.53, 8.07], [-6.95, 7.65, 8.06], [-8.21, 9.17, 8.68], [-8.17, 2.95, 8.92], [-8.17, 6.23, 8.93], [-5.72, 7.59, 9.47], [-5.72, 1.59, 9.48], [-5.67, 4.59, 9.51], [-9.37, 9.17, 10.35], [-9.4, 6.11, 10.39], [-9.4, 3.07, 10.38], [-8.51, 4.59, 11.27], [-8.47, 1.61, 11.32], [-8.47, 7.57, 11.32], [-6.13, 6.2, 11.79], [-6.13, 2.98, 11.79], [-6.17, 0.0, 11.84], [-7.06, 4.59, 12.74], [-7.06, 1.54, 12.74], [-7.06, 7.64, 12.74], [-7.96, 0.0, 13.63], [-8.01, 2.98, 13.69], [-8.01, 6.19, 13.69], [-5.66, 7.57, 14.14], [-5.66, 1.6, 14.14], [-5.6, 4.59, 14.19], [0.0, 0.0, 15.09], [0.0, 6.13, 15.09], [0.0, 3.05, 15.09], [-8.51, 4.59, 15.99], [-8.46, 1.6, 16.04], [-8.46, 7.57, 16.04], [-6.11, 6.19, 16.49], [-6.11, 2.98, 16.49], [-6.16, 0.0, 16.55], [-7.06, 4.59, 17.44], [-7.06, 1.54, 17.44], [-7.06, 7.64, 17.44], [-7.96, 0.0, 18.34], [-8.01, 2.98, 18.39], [-8.01, 6.19, 18.39], [-5.66, 7.57, 18.85], [-5.66, 1.6, 18.85], [-5.6, 4.59, 18.9], [0.0, 0.0, 19.8], [0.0, 6.13, 19.8], [0.0, 3.05, 19.8], [-8.51, 4.59, 20.7], [-8.47, 1.61, 20.75], [-8.45, 7.54, 20.78], [-6.09, 6.19, 21.26], [-6.12, 2.98, 21.2], [-6.14, 9.14, 21.28], [-6.97, 4.57, 22.21], [-7.02, 1.5, 22.14], [-7.02, 7.64, 22.18], [-7.99, -0.0, 23.06], [-8.05, 2.96, 23.09], [-8.05, 6.16, 23.1], [-5.82, 7.54, 23.71], [-5.75, 1.65, 23.54], [-5.77, 4.53, 23.88], [-0.09, -0.0, 24.51], [-9.32, 6.11, 24.45], [-9.37, 3.06, 24.41], [-8.6, 4.57, 25.36], [-9.18, 1.72, 25.65], [-8.96, 7.5, 25.62], [-7.47, 1.13, 49.02], [-0.88, 2.06, 48.96], [-0.88, 2.06, 46.18], [-7.46, 1.14, 46.23], [-7.47, 1.14, 43.07], [-0.88, 2.06, 43.07], [-0.88, 2.06, 40.08], [-7.47, 1.14, 40.08], [-7.47, 1.14, 37.09], [-0.88, 2.06, 37.09], [-0.88, 2.06, 34.1], [-7.47, 1.14, 34.1], [-7.42, 1.09, 31.07], [-0.86, 2.05, 31.07], [-0.68, 1.98, 28.14], [-7.4, 1.08, 28.25], [-3.71, 2.97, 49.02], [-6.52, 3.89, 48.96], [-6.52, 3.89, 46.18], [-3.7, 2.97, 46.23], [-3.71, 2.98, 43.07], [-6.53, 3.89, 43.07], [-6.53, 3.89, 40.08], [-3.71, 2.98, 40.08], [-3.71, 2.98, 37.09], [-6.53, 3.89, 37.09], [-6.53, 3.89, 34.1], [-3.71, 2.98, 34.1], [-3.68, 2.92, 31.11], [-6.54, 3.93, 31.01], [-6.53, 3.75, 28.19], [-3.77, 2.97, 28.35], [-5.59, 6.64, 49.02], [-8.41, 7.56, 48.96], [-8.41, 7.56, 46.18], [-5.58, 6.64, 46.23], [-5.59, 6.65, 43.07], [-8.41, 7.56, 43.07], [-8.41, 7.56, 40.08], [-5.59, 6.65, 40.08], [-5.59, 6.65, 37.09], [-8.41, 7.56, 37.09], [-8.41, 7.56, 34.1], [-5.59, 6.65, 34.1], [-5.61, 6.68, 31.25], [-8.38, 7.56, 31.15], [-8.45, 7.51, 28.0], [-5.92, 6.37, 26.93], [-1.82, 8.48, 49.02], [-4.64, 0.22, 48.96], [-4.64, 0.22, 46.18], [-1.82, 8.48, 46.23], [-1.82, 8.48, 43.07], [-4.65, 0.22, 43.07], [-4.65, 0.22, 40.08], [-1.82, 8.48, 40.08], [-1.82, 8.48, 37.09], [-4.65, 0.22, 37.09], [-4.65, 0.22, 34.1], [-1.82, 8.48, 34.1], [-1.8, 8.5, 31.05], [-4.62, 0.18, 31.02], [-4.43, 0.38, 27.84], [-1.76, 8.49, 28.17], [-9.35, 4.8, 49.02], [-2.76, 5.73, 48.96], [-2.76, 5.73, 46.18], [-9.34, 4.81, 46.23], [-9.35, 4.81, 43.07], [-2.76, 5.73, 43.07], [-2.76, 5.73, 40.08], [-9.35, 4.81, 40.08], [-9.35, 4.81, 37.09], [-2.76, 5.73, 37.09], [-2.76, 5.73, 34.1], [-9.35, 4.81, 34.1], [-9.37, 4.82, 31.08], [-2.82, 5.73, 31.05], [-2.73, 5.7, 28.21], [-0.14, 4.86, 28.25]], "largest_force_eV_per_A": 0.022}, "notes_on_the_results": {"warnings": ["Spin–orbit coupling may close or invert PbS's gap, so its edges may be out by a few tenths of an eV.", "The joined cell has rearranged, moving an atom of S in PbS by 1.3 Å, and another search could end elsewhere.", "The comparison with measurements had no search of the whole zone, and took every spin–orbit shift from r²SCAN, so it doesn't test how the edges of PbS are found here."]}, "run_times": ["structure search with the learned potential PET-MAD and D3 (224 atoms): 589 s on 16 vCPUs (AMD EPYC).", "r²SCAN+rVV10 potentials and edges of a bulk crystal in our DFT code, 2 runs (2 to 18 atoms): 5 to 7 s each on 16 vCPUs (AMD EPYC).", "HSE06 band edges of a bulk crystal in our DFT code, 2 runs (2 to 18 atoms): 8 to 15 s each on 16 vCPUs (AMD EPYC, Intel Xeon).", "r²SCAN+rVV10 relaxation of a slab in our DFT code, 3 runs (80 to 224 atoms): 71 to 1,045 s each on 16 vCPUs (Intel Xeon).", "r²SCAN+rVV10 single point of a slab in our DFT code, 3 runs (80 to 224 atoms): 36 to 163 s each on 16 vCPUs (Intel Xeon).", "HSE06 band edges of MgTa₂O₆, at listed points and over the zone, in our DFT code (18 atoms): 14 s on 16 vCPUs (AMD EPYC).", "HSE06 band edges of PbS, at listed points and over the zone, in our DFT code (2 atoms): 9 s on 16 vCPUs (AMD EPYC).", "HSE06 band edges of PbS over the zone, without and with spin–orbit coupling, each started from r²SCAN, in our DFT code (2 atoms): 54 s on 16 vCPUs (Intel Xeon)."]}